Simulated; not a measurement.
{"formula": "Ca2Ru2O7", "space_group": "Ima2", "property": "surface energy and band edges", "of": {"face": "(0 1 1)", "terminations": ["half a plane of O, with 2 O at 0.23 Å and 2 O at 0.72 Å beneath it as cut", "half a plane of O, with O at 0.33 Å and Ca2Ru at 1.17 Å beneath it as cut"]}, "method": {"name": "r²SCAN on a slab", "program": "dft"}, "notes": ["The cut leaves half of one plane on each side, and a face that ends in a whole plane can have very different values.", "The cut breaks 19.3 Ca–O (2.22 to 2.86 Å) and 5.8 Ru–O (1.89 to 1.92 Å) bonds per nm², for the two new faces together.", "The slab's two sides differ, so its energy and stress are their means, and any pair of numbers is in the order of the terminations.", "The slab is bare and stoichiometric. A learned potential (PET-OMat) chose its cut.", "The remaining notes are on the crystal's structure and ground state.", "r²SCAN can choose the wrong magnetic order, or give one to a crystal that really has none."], "caution": "Some of these results are doubtful; see the notes after them.", "structure": {"cell": {"a": 10.087, "b": 7.385, "c": 7.158}, "sites": [["Ca", "4a", 0, 0, 0], ["Ca", "4b", 0.25, 0.2316, 0.2523], ["Ru", "4a", 0, 0, 0.5037], ["Ru", "4b", 0.25, 0.7497, 0.7536], ["O", "4b", 0.25, 0.6631, 0.5013], ["O", "8c", 0.0949, 0.229, 0.5], ["O", "8c", 0.1173, 0.57, 0.2031], ["O", "8c", 0.1186, 0.5609, 0.7931]], "relaxed_in": "r²SCAN", "starting_structure": "a guess, made by putting other elements into another crystal's structure, and relaxing or resizing it with learned potentials", "slab": {"atoms": 132, "thickness_A": 15.4, "surface_cell": {"a": 10.09, "b": 10.28, "gamma": 90.0}}}, "values": {"mean_surface_energy_J_per_m2": null, "ionisation_energy_eV": null, "electron_affinity_eV": null}, "ground_state": {"method": "r²SCAN", "program": "dft", "energy_above_hull_meV_per_atom": 0, "magnetic_order": "antiferromagnetic"}, "notes_on_the_results": {"notes": ["As cut, the slab has an electric field inside, from a polar cut or from charge that passes between its sides, and it wasn't relaxed. Another termination of this face needn't have one. Such a field tilts a slab's levels, and makes its energy depend on its thickness. So its figures are unreliable, and none is given as a value.", "The remaining notes are on the crystal's structure and ground state.", "The crystal's relaxation began in space group Imma with 22 atoms in the primitive cell, and didn't keep that symmetry.", "Without a U, the gap in r²SCAN of a compound with moments on an open d shell can be several times too narrow.", "The ground state leaves out spin–orbit coupling, which is strong on Ru, and can change or remove the moments, and with them the order and any gap."], "on_the_method": {"known_error": "None applies, since it gives no value."}}, "run_times": {"this_property": ["The learned potential PET-OMat, first guess at the structure, which DFT may not use (44 atoms): 9 s on 4 vCPUs (Intel Xeon).", "The learned potential PET-OMat, screening and relaxations of candidate slabs, 5 runs: from 2.6 min (at most 96 atoms, 1 face) to 10 min (at most 200 atoms, 5 faces) on 16 vCPUs (AMD EPYC), summing to 30 min.", "r²SCAN single point, 21 runs (spin-polarised): from 34 s (44 atoms, 60 k-points) to 21 min (132 atoms, 9 k-points, cell with vacuum) on 16 vCPUs (AMD EPYC), summing to 1.8 h.", "r²SCAN single point, 7 runs (132 atoms, spin-polarised, cell with vacuum): from 7.1 min to 19 min (both of those: 40 k-points) on 32 vCPUs (AMD EPYC), summing to 98 min.", "r²SCAN relaxation in a fixed cell, 7 runs (spin-polarised, cell with vacuum): from 2.9 min (88 atoms, 12 k-points, 7 steps) to 16 min (132 atoms, 15 k-points, 7 steps) on 16 vCPUs (AMD EPYC), summing to 50 min.", "r²SCAN relaxation in a fixed cell (132 atoms, 18 k-points, spin-polarised, cell with vacuum, 15 steps): 16 min on 32 vCPUs (AMD EPYC).", "HSE06 single point with band energies (44 atoms, 18 k-points, bands at 6 k-points, spin-polarised): 1.7 min on 32 vCPUs (AMD EPYC).", "r²SCAN single point with band energies, 3 runs (spin-polarised): from 12 s (44 atoms, 18 k-points, bands at 1 k-point) to 8.2 min (132 atoms, 12 k-points, bands at 17 k-points, cell with vacuum) on 16 vCPUs (AMD EPYC), summing to 8.9 min.", "r²SCAN single point with band energies (132 atoms, 40 k-points, bands at 17 k-points, spin-polarised, cell with vacuum): 16 min on 32 vCPUs (AMD EPYC).", "HSE06 single point, 2 runs (88 atoms, 6 k-points, spin-polarised, cell with vacuum): 9.1 to 9.8 min each on 32 vCPUs (AMD EPYC).", "HSE06 single point (88 atoms, 6 k-points, spin-polarised, cell with vacuum): 13 min on 16 vCPUs (AMD EPYC).", "Together these used 137 vCPU-hours.", "These runs were for 8 cuts of its faces together."]}}